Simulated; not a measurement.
{"series": "Interstitial B at the 1/2⟨110⟩ 60° dislocation in fcc elements", "what_changes": "the host", "about": "These values are gathered from the members' own records, and the series may have further members that aren't given here. A pair of members is compared in the methods that have both. The methods disagree on it if two put it in opposite orders, each by more than any stated margin, and it's otherwise too close to tell if one is within that margin. Signs are counted likewise. A percentage is null where the mean size is within the margin. Agreement between methods doesn't show that they're right.", "quantities": [{"quantity": "the binding energy at the best place found, in eV (positive for attraction)", "methods_and_checks": ["Plane-wave PAW DFT, on periodic arrays of dislocations 1 to 4 nm apart. PBEsol relaxed the structures, or RPBE those of Fe, Co and Ni, and the other methods are single points. This kind of calculation narrowly missed its check against measurements. r²SCAN gave 9 of 13 bindings within a factor of 1.5 (median error 18%), while H in Al, N in Fe, O in Ta and Ag in Al were 36 to 70% too weak. Differences between like cases had 13 of 16 signs right, but a median error of 53%, where 50% was allowed. That covers only the hosts Al, Fe, Ni, Cu, Ag, Ta and W."], "members": [{"member": "Al"}, {"member": "Cu", "PBEsol": 0.8}, {"member": "Rh", "PBEsol": 0.8}, {"member": "Ir"}, {"member": "Pt", "RPBE": 0.7}, {"member": "Au", "note": "Its record lists doubts."}]}]}